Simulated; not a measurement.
{"material": "P6₃/mmc SrAgP(10-12) on Pnma Cs₂S(001)", "family": "junctions of semiconductors and insulators", "design": {"substrate": "Cs2S", "film": "SrAgP", "fit": 1}, "method": "One abrupt interface between two stoichiometric slabs in vacuum, at 0 K, with the film strained to the substrate. Indices are on the axes of each space group's standard setting. Each crystal was relaxed beforehand in r²SCAN+rVV10 in VASP. The learned potential PET-MAD ranked its faces and endings, and with D3 chose the arrangement, and but for magnetic metals and some other magnets set the film's thinning and inner displacements and each slab's far face, which DFT holds as they are. r²SCAN+rVV10 in our DFT code (PAW, 480 eV, dipole correction) relaxed up to 6 Å on each side of the interface, and the same atoms of each slab alone, for up to three pairs of endings. The values are those of the pair with the highest work of separation less the cost of its two cuts, which is the potential's less what the bare slabs gain in DFT. Band edges are those of the unstrained bulk crystals in HSE06, plus any spin–orbit shift from r²SCAN in VASP, lined up by the atoms' potentials in each slab's middle, and followed to the interface along any field there.", "check_against_measurements": {"summary": "The valence offsets were compared with published measurements on 103 pairs, whatever face was measured, and the conduction offsets on 40, many of them derived from measured gaps. They were 0.91 and 0.93 eV off (root mean square). Half of the valence offsets were within 0.38 eV, but 19 missed by over 1 eV, and the worst by 3.9 eV. Sorted afterwards, those with a face that is said to be made neutral by a partly filled plane, or with a warning of a field, did no better than predicting no change, and those with a gap of over 6 eV were about 1.2 eV off. The work and the dipole are unchecked. About a fifth of the library was added after this comparison: most of its magnets, ordered alloys and semimetals, every crystal of over 24 atoms, and those with Pr, Nd or a noble gas.", "properties": {"valence offset": {"bar": "missed, with a mean error in a change of 0.92 eV, against a bar of 0.35 and 1.76 for predicting no change", "least_change_taken_as_resolved": "0.95 eV"}, "conduction offset": {"bar": "missed, with a mean error in a change of 0.70 eV, against a bar of 0.35 and 1.42 for predicting no change", "least_change_taken_as_resolved": "0.95 eV"}}}, "warnings": ["Nothing tests how far the two crystals would react in time, or whether this interface could be grown. Other faces, endings or oxygen contents can give very different values."], "caution": "Some of these results are doubtful; see the notes after them.", "substrate": {"formula": "Cs2S", "space_group": "Pnma", "lattice_lengths_A": [8.469, 5.354, 10.415], "face": "(001)", "cells_in_the_ending": 1, "outer_planes_before_relaxing": "Cs, S at 0.7 Å, Cs at 1.1 Å, Cs at 2.6 Å", "on_the_relaxed_bare_face": "each element's outermost atom lies at a depth of 0.0 Å for Cs and 0.9 Å for S", "hse06_gap_eV": 3.22, "r2scan_rvv10_gap_without_spin_orbit_coupling_eV": 2.75, "spin_orbit_coupling_included": true, "bare_ionisation_energy_eV": 3.38, "bare_electron_affinity_eV": 0.16}, "film": {"formula": "SrAgP", "space_group": "P6_3/mmc", "lattice_lengths_A": [4.394, 4.394, 8.251], "face": "(10-12)", "cells_in_the_ending": 1, "outer_planes_before_relaxing": "AgP, Sr₂ at 0.5 Å, AgP at 0.9 Å, AgP at 2.8 Å", "on_the_relaxed_bare_face": "each element's outermost atom lies at a depth of 0.0 Å for Ag, 0.0 Å for Sr and 0.1 Å for P", "note": "The lattice lengths are the unstrained crystal's, and the bare levels the strained film's.", "hse06_gap_eV": 0.94, "r2scan_rvv10_gap_without_spin_orbit_coupling_eV": 0.6, "spin_orbit_coupling_included": true, "bare_ionisation_energy_eV": 3.05, "bare_electron_affinity_eV": 2.11}, "fit": "2 cells of SrAgP(10-12) on 2 of Cs₂S(001), with [1-210] along [100], in 90.7 Å² and 144 atoms; the film is strained by −3.6% and −4.6% in the plane and +3.4% along its normal", "values": {"valence_offset_eV": 2.29, "conduction_offset_eV": 0.01, "work_of_separation_J_per_m2": 0.68, "shortest_distance_across_A": 2.53, "interface_dipole_eV": 1.96, "alignment": "between types I and II, as the two conduction edges are nearly level"}, "standard_errors": {}, "definitions": {"valence_offset_eV": "The film's valence edge less the substrate's.", "conduction_offset_eV": "The film's conduction edge less the substrate's.", "work_of_separation_J_per_m2": "The energy to part the interface into two relaxed slabs, with the film still strained.", "shortest_distance_across_A": "The shortest distance between an atom of the substrate and one of the film.", "interface_dipole_eV": "How far joining raises the film's levels against the substrate's, from where a common vacuum level puts them."}, "search": ["the learned potential PET-MAD, with D3's dispersion, relaxed 32 placings, and has a work of separation of 0.71 J/m² for this one", "Cs₂S ends, before relaxing and in one cell of its face, in Cs, S at 0.7 Å, Cs at 1.1 Å, Cs at 2.6 Å", "SrAgP ends, before relaxing and in one cell of its face, in AgP, Sr₂ at 0.5 Å, AgP at 0.9 Å, AgP at 2.8 Å"], "other_endings": [], "bonding": "shortest distance across 2.53 Å (Ag–S, the film's atom first); contacts within 1.17 times their covalent radii and 0.7 Å of both atoms' shortest: Ag–S 1.1 per nm² at 2.53 Å, Sr–S 2.2 per nm² at 3.00–3.10 Å, P–Cs 3.3 per nm² at 3.27–3.72 Å, Ag–Cs 2.2 per nm² at 3.50–4.11 Å, Sr–Cs 2.2 per nm² at 3.70–3.93 Å", "structure": {"cell_A": [[0.0, 8.469, 0.0], [-10.708, 0.0, 0.0], [0.0, 0.0, 56.0]], "symbols": "Cs S Cs Cs S Cs Cs S Cs Cs S Cs Cs S Cs Cs S Cs Cs S Cs Cs S Cs Cs S Cs Cs S Cs Cs S Cs Cs S Cs Cs S Cs Cs S Cs Cs S Cs Cs S Cs Ag P Sr Sr Ag P Ag P Sr Sr Ag P Ag P Sr Sr Ag P Ag P Sr Sr Ag P Ag P Sr Sr Ag P Ag P Sr Sr Ag P Ag P Sr Sr Ag P Ag P Sr Sr Ag P Ag P Sr Sr Ag P Ag P Sr Sr Ag P Ag P Sr Sr Ag P Ag P Sr Sr Ag P Ag P Sr Sr Ag P Ag P Sr Sr Ag P Ag P Sr Sr Ag P Ag P Sr Sr Ag P", "substrate_atoms": 48, "positions_from_the_learned_potential_A": [[-4.01, 0.33, 6.73], [-1.34, 2.08, 7.65], [-1.34, 5.47, 7.59], [-4.01, 3.07, 9.44], [-4.02, 6.48, 9.62], [-1.33, 0.19, 10.46], [-1.34, 4.45, 11.99], [-4.02, 2.18, 12.65], [-4.02, 7.21, 13.05], [-1.34, 1.26, 14.57], [-1.34, 6.29, 14.97], [-4.02, 4.02, 15.64], [-4.02, 8.25, 17.2], [-1.34, 2.05, 17.86], [-1.34, 5.49, 18.26], [-4.02, 2.98, 19.78], [-4.02, 6.42, 20.18], [-1.34, 0.22, 20.84], [-1.38, 4.39, 22.29], [-3.91, 2.13, 23.02], [-3.85, 7.36, 23.57], [-1.27, 1.34, 25.38], [-1.57, 6.45, 26.32], [-4.2, 4.21, 25.62], [-9.37, 0.33, 6.73], [-6.69, 2.08, 7.65], [-6.69, 5.47, 7.59], [-9.37, 3.07, 9.44], [-9.37, 6.48, 9.62], [-6.69, 0.19, 10.46], [-6.69, 4.45, 11.99], [-9.37, 2.18, 12.65], [-9.37, 7.21, 13.05], [-6.69, 1.26, 14.57], [-6.69, 6.29, 14.97], [-9.37, 4.02, 15.64], [-9.37, 8.25, 17.2], [-6.69, 2.05, 17.86], [-6.69, 5.49, 18.26], [-9.37, 2.98, 19.78], [-9.37, 6.42, 20.18], [-6.69, 0.22, 20.84], [-6.7, 4.49, 22.2], [-9.51, 2.17, 23.03], [-9.54, 7.41, 23.53], [-6.84, 1.31, 25.14], [-6.69, 6.4, 25.01], [-9.46, 4.45, 25.65], [-5.68, 0.37, 49.19], [-0.5, 2.49, 49.15], [-2.53, 0.37, 49.27], [-8.06, 2.49, 48.79], [-10.26, 0.37, 48.42], [-4.86, 6.72, 48.52], [-3.07, 2.48, 46.73], [-8.5, 0.37, 46.54], [-0.1, 2.48, 46.02], [-5.37, 0.36, 45.98], [-7.68, 6.72, 45.53], [-2.39, 0.37, 45.49], [-0.67, 0.37, 43.65], [-6.03, 2.48, 43.67], [-8.29, 0.36, 43.16], [-2.93, 2.48, 43.17], [-5.2, 0.37, 42.68], [-10.55, 6.72, 42.65], [-8.91, 2.49, 40.76], [-3.57, 0.37, 40.78], [-5.83, 2.48, 40.27], [-0.47, 0.37, 40.27], [-2.74, 6.72, 39.79], [-8.08, 0.37, 39.76], [-6.45, 0.37, 37.87], [-1.11, 2.48, 37.89], [-3.37, 0.36, 37.38], [-8.72, 2.48, 37.38], [-0.28, 0.37, 36.89], [-5.62, 6.72, 36.87], [-3.99, 2.49, 34.98], [-9.36, 0.37, 35.0], [-0.91, 2.48, 34.49], [-6.26, 0.37, 34.49], [-8.53, 6.72, 34.0], [-3.16, 0.37, 33.98], [-1.53, 0.37, 32.12], [-6.83, 2.48, 32.11], [-9.09, 0.38, 31.58], [-3.84, 2.54, 31.69], [-6.02, 0.27, 31.05], [-0.63, 6.73, 31.15], [-9.78, 2.48, 29.14], [-4.38, 0.26, 29.07], [-6.66, 6.74, 27.96], [-1.2, 0.2, 28.87], [-3.49, 6.75, 27.96], [-8.89, 0.43, 28.12], [-5.68, 4.6, 49.19], [-0.5, 6.72, 49.15], [-2.53, 4.6, 49.27], [-8.06, 6.72, 48.79], [-10.26, 4.6, 48.42], [-4.86, 2.48, 48.52], [-3.07, 6.72, 46.73], [-8.5, 4.6, 46.54], [-0.1, 6.72, 46.02], [-5.37, 4.6, 45.98], [-7.68, 2.48, 45.53], [-2.39, 4.6, 45.49], [-0.67, 4.6, 43.65], [-6.03, 6.72, 43.67], [-8.29, 4.6, 43.16], [-2.93, 6.72, 43.17], [-5.2, 4.6, 42.68], [-10.55, 2.48, 42.65], [-8.91, 6.72, 40.76], [-3.57, 4.6, 40.78], [-5.83, 6.72, 40.27], [-0.47, 4.6, 40.27], [-2.74, 2.48, 39.79], [-8.08, 4.6, 39.76], [-6.45, 4.6, 37.87], [-1.11, 6.72, 37.89], [-3.37, 4.6, 37.38], [-8.72, 6.72, 37.38], [-0.28, 4.6, 36.89], [-5.62, 2.48, 36.87], [-3.99, 6.72, 34.98], [-9.36, 4.6, 35.0], [-0.91, 6.72, 34.49], [-6.26, 4.6, 34.49], [-8.53, 2.48, 34.0], [-3.16, 4.6, 33.98], [-1.51, 4.59, 32.11], [-6.78, 6.71, 32.27], [-9.13, 4.59, 31.7], [-3.8, 6.67, 31.58], [-6.22, 4.74, 30.82], [-0.73, 2.47, 31.08], [-9.49, 6.78, 29.23], [-4.28, 4.69, 29.18], [-6.67, 2.38, 28.89], [-1.17, 4.75, 28.85], [-3.54, 2.46, 28.57], [-8.52, 4.59, 28.79]], "relaxed_positions_A": [[-4.01, 0.33, 6.73], [-1.34, 2.08, 7.65], [-1.34, 5.47, 7.59], [-4.01, 3.07, 9.44], [-4.02, 6.48, 9.62], [-1.33, 0.19, 10.46], [-1.34, 4.45, 11.99], [-4.02, 2.18, 12.65], [-4.02, 7.21, 13.05], [-1.34, 1.26, 14.57], [-1.34, 6.29, 14.97], [-4.02, 4.02, 15.64], [-4.02, 8.25, 17.2], [-1.34, 2.05, 17.86], [-1.34, 5.49, 18.26], [-4.02, 2.98, 19.78], [-4.02, 6.42, 20.18], [-1.34, 0.22, 20.84], [-1.37, 4.41, 22.36], [-3.89, 2.12, 22.98], [-3.85, 7.35, 23.56], [-1.3, 1.33, 25.37], [-1.59, 6.37, 26.23], [-4.23, 4.21, 25.58], [-9.37, 0.33, 6.73], [-6.69, 2.08, 7.65], [-6.69, 5.47, 7.59], [-9.37, 3.07, 9.44], [-9.37, 6.48, 9.62], [-6.69, 0.19, 10.46], [-6.69, 4.45, 11.99], [-9.37, 2.18, 12.65], [-9.37, 7.21, 13.05], [-6.69, 1.26, 14.57], [-6.69, 6.29, 14.97], [-9.37, 4.02, 15.64], [-9.37, 8.25, 17.2], [-6.69, 2.05, 17.86], [-6.69, 5.49, 18.26], [-9.37, 2.98, 19.78], [-9.37, 6.42, 20.18], [-6.69, 0.22, 20.84], [-6.72, 4.48, 22.21], [-9.51, 2.16, 23.0], [-9.57, 7.39, 23.58], [-6.85, 1.3, 25.1], [-6.7, 6.4, 24.97], [-9.45, 4.4, 25.64], [-5.62, 0.39, 49.21], [-0.44, 2.5, 49.18], [-2.47, 0.38, 49.3], [-8.01, 2.5, 48.81], [-10.2, 0.38, 48.44], [-4.8, 6.74, 48.55], [-3.01, 2.5, 46.76], [-8.44, 0.38, 46.57], [-0.04, 2.5, 46.05], [-5.31, 0.38, 46.01], [-7.63, 6.73, 45.56], [-2.33, 0.39, 45.52], [-0.61, 0.38, 43.68], [-5.98, 2.5, 43.7], [-8.23, 0.38, 43.19], [-2.88, 2.5, 43.19], [-5.15, 0.38, 42.7], [-10.49, 6.74, 42.68], [-8.86, 2.5, 40.79], [-3.52, 0.38, 40.81], [-5.77, 2.5, 40.3], [-0.42, 0.38, 40.3], [-2.69, 6.74, 39.81], [-8.03, 0.38, 39.79], [-6.4, 0.38, 37.9], [-1.05, 2.5, 37.92], [-3.31, 0.38, 37.41], [-8.66, 2.5, 37.41], [-0.23, 0.38, 36.92], [-5.57, 6.74, 36.9], [-3.94, 2.5, 35.0], [-9.3, 0.38, 35.02], [-0.85, 2.5, 34.52], [-6.2, 0.38, 34.52], [-8.47, 6.74, 34.03], [-3.11, 0.38, 34.0], [-1.5, 0.39, 32.13], [-6.79, 2.5, 32.11], [-9.07, 0.39, 31.61], [-3.8, 2.56, 31.72], [-5.99, 0.29, 31.04], [-0.61, 6.74, 31.14], [-9.79, 2.49, 29.14], [-4.35, 0.26, 29.04], [-6.67, 6.75, 27.95], [-1.22, 0.22, 28.89], [-3.48, 6.76, 27.87], [-8.91, 0.45, 28.08], [-5.62, 4.62, 49.21], [-0.44, 6.74, 49.18], [-2.47, 4.62, 49.3], [-8.01, 6.74, 48.81], [-10.2, 4.62, 48.44], [-4.8, 2.5, 48.55], [-3.01, 6.74, 46.76], [-8.44, 4.62, 46.57], [-0.04, 6.74, 46.05], [-5.31, 4.62, 46.01], [-7.63, 2.5, 45.56], [-2.33, 4.62, 45.52], [-0.61, 4.62, 43.68], [-5.98, 6.74, 43.7], [-8.23, 4.62, 43.19], [-2.88, 6.73, 43.19], [-5.15, 4.62, 42.7], [-10.49, 2.5, 42.68], [-8.86, 6.74, 40.79], [-3.52, 4.62, 40.81], [-5.77, 6.73, 40.3], [-0.42, 4.62, 40.3], [-2.69, 2.5, 39.81], [-8.03, 4.62, 39.79], [-6.4, 4.62, 37.9], [-1.05, 6.74, 37.92], [-3.31, 4.62, 37.41], [-8.66, 6.73, 37.41], [-0.23, 4.62, 36.92], [-5.57, 2.5, 36.9], [-3.94, 6.74, 35.0], [-9.3, 4.62, 35.02], [-0.85, 6.73, 34.52], [-6.2, 4.62, 34.52], [-8.47, 2.5, 34.03], [-3.11, 4.62, 34.0], [-1.47, 4.61, 32.12], [-6.74, 6.73, 32.24], [-9.1, 4.61, 31.7], [-3.77, 6.68, 31.58], [-6.16, 4.72, 30.84], [-0.72, 2.49, 31.05], [-9.52, 6.8, 29.21], [-4.26, 4.71, 29.13], [-6.7, 2.39, 28.88], [-1.18, 4.77, 28.85], [-3.62, 2.47, 28.56], [-8.52, 4.61, 28.78]], "largest_force_eV_per_A": 0.022}, "notes_on_the_results": {"warnings": ["In the slab of SrAgP, the elements' potentials have shifted from the bulk's by amounts that differ by 0.41 eV, and their mean places its edges.", "Alone, the slab of SrAgP has states deep in its gap, as a face that isn't fully reconstructed does. Its bare levels, the dipole and the work may therefore be far from a real surface's, and so may the line-up where the crystals hardly bond."]}, "run_times": ["structure search with the learned potential PET-MAD and D3 (144 atoms): 222 s on 16 vCPUs (AMD EPYC).", "r²SCAN+rVV10 potentials and edges of a bulk crystal in our DFT code, 2 runs (6 to 12 atoms): 4 to 11 s each on 16 vCPUs (AMD EPYC).", "HSE06 band edges of a bulk crystal in our DFT code, 2 runs (6 to 12 atoms): 7 to 20 s each on 16 vCPUs (AMD EPYC, Intel Xeon).", "r²SCAN+rVV10 relaxation of a slab in our DFT code, 3 runs (48 to 144 atoms): 56 to 555 s each on 16 vCPUs (Intel Xeon).", "r²SCAN+rVV10 single point of a slab in our DFT code, 3 runs (48 to 144 atoms): 46 to 196 s each on 16 vCPUs (AMD EPYC, Intel Xeon)."]}